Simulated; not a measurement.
{"formula": "Fr2Se2O5", "space_group": "Cm", "property": "band gap", "method": {"name": "HSE06, without phonons or spin–orbit coupling, but for the values that name the coupling", "program": "dft", "known_error": "In our tests on crystals other than halides to which it gave 4 to 6 eV, HSE06 missed 14 measured band gaps by 0.4 eV on average, nearly always too narrow, and 28 edges of absorption by as much, either way."}, "notes": ["HSE06's band edges were sought on its k-mesh, at points where the ground state's bands lie at or near their edges, and where its own levels pointed to a narrower gap. So a place that symmetry doesn't fix is usually taken from those bands, and is only rough.", "The change that spin–orbit coupling makes to the gap is from HSE06 made self-consistent with it.", "Coordinates of k are in the reciprocal axes of the conventional cell.", "The remaining notes are on the crystal's structure and ground state.", "Nearly all the compounds of Fr from which the hull is built are copies of like elements' compounds, so a missing competing phase is likelier than usual."], "caution": "The crystal's structure or ground state is in some doubt; see the notes after the results.", "structure": {"cell": {"a": 7.996, "b": 12.087, "c": 4.11, "beta": 93.71}, "sites": [["Fr", "4b", 0, 0.2343, 0], ["Se", "2a", 0.2638, 0, 0.3593], ["Se", "2a", 0.6609, 0, 0.5612], ["O", "2a", 0.4806, 0, 0.2425], ["O", "4b", 0.2604, 0.3892, 0.4335], ["O", "4b", 0.262, 0.1119, 0.5952]], "relaxed_in": "r²SCAN+rVV10", "starting_structure": "a guess, made by putting other elements into another crystal's structure, with its cell estimated from like compounds, by learned potentials and a fit to DFT's volumes"}, "values": {"band_gap_eV": 4.91, "gap_type": "indirect", "valence_top_at": "zone-boundary point k = (0, 1, 0.5)", "conduction_bottom_at": "Γ", "least_direct_gap_eV": 5.08, "least_direct_gap_at": "near k = (0.57, 0.01, −0.49)", "band_gap_with_spin_orbit_eV": 4.9, "least_direct_gap_with_spin_orbit_eV": 5.05}, "ground_state": {"method": "r²SCAN+rVV10", "program": "dft", "energy_above_hull_meV_per_atom": 0, "band_gap_eV": 3.9, "band_gap_with_spin_orbit_eV": 3.89, "magnetic_order": "none"}, "notes_on_the_results": {"notes": ["The remaining notes are on the crystal's structure and ground state.", "The crystal's relaxation began in space group P1 with 9 atoms in the primitive cell, and ended within 0.03 Å of the higher symmetry of space group Cm.", "Started from a learned potential's guess instead, DFT relaxes the crystal into another form, with space group P1 and 21.98 Å³ per atom, which is 9 meV per atom lower, and which the energy above the hull doesn't count."]}, "run_times": {"this_property": ["HSE06 single point with band energies, 2 runs (9 atoms): 23 s (24 k-points, bands at 2 k-points) and 40 s (40 k-points, bands at 6 k-points) on 16 vCPUs (Intel Xeon).", "HSE06+SOC single point with band energies (9 atoms, 24 k-points, bands at 2 k-points): 12 min on 32 vCPUs (Intel Xeon).", "Together these used 6.9 vCPU-hours."]}}